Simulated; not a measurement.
{"property": "local vibrational modes of a defect", "host": "SiGe, ordered as zinc blende (the real alloy is random)", "formula": "SiGe", "defect": "B on a site of Ge paired with Sb on a site of Si", "symbol": "B_Ge–Sb_Si", "charge": "0", "space_group_of_the_host": "F-43m", "series": ["Local modes of B on a site of Ge paired with another defect, in SiGe, ordered as zinc blende (the real alloy is random)", "Local modes of B_Ge–Sb_Si in SiGe, ordered as zinc blende (the real alloy is random), by charge", "Local modes of B_Ge–Sb_Si(0) across hosts"], "method": "Every value is calculated by DFT, and not measured, in the plane-wave PAW program VASP 6.6.1, and is in the meta-GGA r²SCAN unless it's under another method's name. The cell has 64 sites, on the lattice of r²SCAN in our DFT code, with a shifted 2×2×2 k-mesh, a cutoff of 500 eV and the PAW files B_GW, Ge_d, Sb_GW and Si. Each run began with a rough one in PBEsol. The form and spin that it starts from were the lowest at this charge in HSE06, in a search of many sites, shapes and spins in our DFT code, on an earlier build, in which this charge is stable for some Fermi levels. That leaves out states whose carrier spreads into the host's bands. Such a search misses a lower form in about 4% of cases. r²SCAN relaxed that start, and moved the light atom (B#1) by ±0.02 Å along three axes. The other force constants began as the perfect supercell's in r²SCAN, with guessed springs for new bonds. Those that a local mode needs were then calculated, by further moves along it, until at least 95% of it lay along calculated moves. That analysis is by our own code. To compare methods, r²SCAN, the screened hybrid HSE06 and the GGAs PBEsol and RPBE were each set to relax the defect in a cell of 64 sites with one k-point, and to move it there along the highest of those modes, up to three (only the highest of a degenerate set), allowing for a small change in their shape. All keep that one lattice. Each method's own would change its values. There is no dispersion term, spin–orbit coupling, temperature or zero-point expansion of the lattice.", "lab_check": "For modes of heavier atoms, r²SCAN passed a check against 45 measured lines in semiconductors, with none in an oxide. It found no mode for one. Its harmonic values of the rest were 2.0% off on average and 9% at worst, and its changes between defects in one host were 8% off, with the right sign in 269 of the 270 that were over 3%. HSE06 was about 2% off, and PBEsol and RPBE 3 to 4% too low. Over both H and heavier atoms, 45 isotope shifts were 4.6% off. Most of the measured lines were read in abstracts, reviews and tables, and no mode in a gap of the host's bands was among them.", "known_error": "No larger cell was tried in this host. In silicon, a cell of this size with this k-mesh mostly gave wavenumbers up to 3% lower than one of 216 sites, and another structure for H beside Pt or Ag. Harder PAW files at 950 eV changed 115 defects' modes by 0.5% on average and 7% at most. Moving every atom changed three defects' by at most 0.2%. A mode near a band's edge can count as local in one cell and not in another, and one can be missed if it's weakly localised, above all in a gap, or if it lies mostly on a displaced neighbour. Under 1,000 cm⁻¹ HSE06's values, which come from its forces, are now and then rough. ", "definitions": "A local mode here lies outside the perfect crystal's phonon bands (over 1% above their top, or in a gap and 2.5% clear of them), and has at least 30% of its kinetic energy on the light atoms and their neighbours. The defect's other atoms may have modes of their own, which are given apart, and only where they were calculated and lie over 2% above the bands. The point group is that of the atoms within about 3 Å of the defect, to 0.05 Å. Modes that it makes degenerate are given as one, at their mean, since the cell's shape and its k-points can split them, and can lower the point group too. Wavenumbers are harmonic unless they're called anharmonic, and are for each element's commonest isotope. Whether a mode shows in infrared absorption or Raman scattering isn't calculated. A light atom's force constants and own wavenumbers are with every other atom held, along its three principal axes, and aren't lines of a spectrum. Its quartiles are those of the wavenumbers among which its kinetic energy along that axis is shared once all atoms move. Inside the host's bands these are rough, since they rest mostly on the perfect crystal's force constants, and are no sharp lines. A small v is a vacancy.", "notes": ["The perfect host's force constants were calculated with the PAW file Ge_d_GW in place of Ge_d."], "structure_in_r²SCAN": {"shape": "One B lies on a 4-fold site of Ge, with 3 Si at 2.09 Å and 1 Sb at 2.33 Å. One Sb lies on a 4-fold site of Si, with 1 B at 2.33 Å and 3 Ge at 2.64 Å. Those two atoms are 2.33 Å apart.", "point_group": "C3v", "atoms_Å": {"B#1": "0.000 0.000 0.000", "Si#2": "1.148 -1.147 -1.310", "Si#3": "-1.310 -1.147 1.148", "Si#4": "1.147 1.310 1.147", "Sb#5": "-1.346 1.347 -1.346", "Ge#6": "-0.087 -2.618 -2.817", "Ge#7": "-0.087 2.818 2.619", "Ge#8": "-2.817 0.088 2.619"}, "largest_force_left_eV/Å": 0.002}, "electrons_in_r²SCAN": {"net_spin_μB": 0, "least_gap_within_one_spin_at_the_k_point_eV": 1.33, "energies_of_other_net_spins_above_it_unrelaxed_with_64_sites_and_one_k_point_eV": {"2 μB": 1.32}}, "top_of_the_host's_phonon_bands_in_r²SCAN": "416 cm⁻¹, from the force constants of a perfect cell of 216 sites.", "local_modes": [{"r²SCAN_wavenumber_cm⁻¹": 618, "degeneracy": 2, "split_in_this_cell_into_cm⁻¹": [618, 618], "lies": "49% above the host's phonon bands", "shares_of_its_kinetic_energy": {"B#1": 0.81, "Si#2": 0.06, "Si#3": 0.06, "Si#4": 0.06}, "isotopes_in_r²SCAN": [{"change": "¹⁰B in place of ¹¹B at B#1", "wavenumber_cm⁻¹": 643, "shift_cm⁻¹": 24.5}], "by_method_with_64_sites_and_one_k_point_cm⁻¹": {"r²SCAN": 628, "HSE06": 647, "PBEsol": 634, "RPBE": 643}, "methods'_range_as_%_of_their_mean": 3.0}, {"r²SCAN_wavenumber_cm⁻¹": 525, "degeneracy": 1, "lies": "26% above the host's phonon bands", "shares_of_its_kinetic_energy": {"B#1": 0.81, "Si#2": 0.06, "Si#3": 0.06, "Si#4": 0.06}, "moves_for_a_longest_of_1": {"B#1": "0.58 -0.58 0.58", "Si#2": "-0.11 0.11 0.02", "Si#3": "0.02 0.11 -0.11", "Si#4": "-0.11 -0.02 -0.11"}, "changes_of_bonds_with_those_moves": {"B#1–Si#2": -0.41, "B#1–Si#3": -0.41, "B#1–Si#4": -0.41, "B#1–Sb#5": 1.04}, "direction_of_B#1's_move": "0° from a ⟨111⟩ direction", "isotopes_in_r²SCAN": [{"change": "¹⁰B in place of ¹¹B at B#1", "wavenumber_cm⁻¹": 545, "shift_cm⁻¹": 21.0}], "by_method_with_64_sites_and_one_k_point_cm⁻¹": {"r²SCAN": 499, "HSE06": 520, "PBEsol": 503, "RPBE": 507}, "methods'_range_as_%_of_their_mean": 4.1}, {"r²SCAN_wavenumber_cm⁻¹": 287, "degeneracy": 2, "split_in_this_cell_into_cm⁻¹": [287, 287], "lies": "in the gap between the host's phonon bands, from 244 to 345 cm⁻¹", "shares_of_its_kinetic_energy": {"Si#2": 0.17, "Si#4": 0.17, "Si#3": 0.17, "B#1": 0.12, "Ge#6": 0.04, "Ge#7": 0.04, "Ge#8": 0.04}, "isotopes_in_r²SCAN": [{"change": "¹⁰B in place of ¹¹B at B#1", "wavenumber_cm⁻¹": 289, "shift_cm⁻¹": 1.6}], "by_method_with_64_sites_and_one_k_point_cm⁻¹": {"r²SCAN": 288, "HSE06": 292, "PBEsol": 281, "RPBE": 286}, "methods'_range_as_%_of_their_mean": 4.1}], "light_atoms_in_r²SCAN": [{"atom": "B#1", "neighbours_Å": {"Si#2": 2.086, "Si#3": 2.086, "Si#4": 2.086, "Sb#5": 2.332}, "principal_axes": [{"axis": "0.75 0.66 -0.09", "force_constant_eV/Å²": 13.0, "own_wavenumber_cm⁻¹": 567, "quartiles_cm⁻¹": [620, 620, 620]}, {"axis": "-0.33 0.48 0.81", "force_constant_eV/Å²": 13.0, "own_wavenumber_cm⁻¹": 567, "quartiles_cm⁻¹": [620, 620, 620]}, {"axis": "-0.58 0.58 -0.58", "force_constant_eV/Å²": 9.8, "own_wavenumber_cm⁻¹": 492, "quartiles_cm⁻¹": [520, 520, 520]}]}], "bonds_by_method_with_64_sites_and_one_k_point_Å": {"mean from B#1 to Si#2, Si#3 and Si#4": {"r²SCAN": 2.082, "HSE06": 2.079, "PBEsol": 2.073, "RPBE": 2.07}}, "host_crystal": {"primitive_cell_Å": ["2.7734 -2.7734 0.0000", "-2.7734 0.0000 -2.7734", "2.7734 2.7734 0.0000"], "supercell_matrices": {"64 sites": [[2, 4, 2], [2, 0, 2], [2, 0, -2]]}}, "run_times": ["r²SCAN relaxation, force constants and local modes, in VASP, in the small cell, on a 2×2×2 k-mesh (64 atoms): 2,456 s on 32 vCPUs (AMD EPYC).", "r²SCAN relaxation and displacements, in VASP, in the small cell (64 atoms): 855 s on 16 vCPUs (AMD EPYC).", "HSE06 relaxation and displacements, in VASP, in the small cell (64 atoms): 2,052 s on 32 vCPUs (AMD EPYC).", "PBEsol relaxation and displacements, in VASP, in the small cell (64 atoms): 356 s on 16 vCPUs (AMD EPYC).", "RPBE relaxation and displacements, in VASP, in the small cell (64 atoms): 546 s on 16 vCPUs (AMD EPYC).", "r²SCAN single point at another spin, in VASP, in the small cell (64 atoms): 206 s on 16 vCPUs (Intel Xeon)."]}